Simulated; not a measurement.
{"reaction": "IrCl3 + SiH(CH3)3 → IrHCl2 + SiCl(CH3)3", "what": "Exchange of ligands in the gas: Cl on Ir changes places with H on the Si of SiH(CH3)3.", "about": "One reaction of two uncharged molecules in the gas. The first is a precursor for atomic layer or chemical vapour deposition, a fragment of one or the product of its earlier exchanges, and the other a co-reactant, etchant, by-product or radical that it may meet. Such reactions run where doses overlap, and are only analogues of those on a surface. The reaction was listed by rule, so the same pair may react faster in another way, and its molecules may never have been made. Each is taken as a monomer, though some, such as BH3 and many of Al's, dimerise. Formulas show which atoms are joined, and no multiple bonds.", "method": {"program": "PySCF 2.15.1, in Gaussian basis sets with density fitting. Elements beyond Kr have scalar-relativistic core potentials, and lighter ones no relativity.", "search": "The learned potential OrbMol-v2 searched each molecule's shapes, conformers and spins. It sought the path from random guesses with the bonds half made, and by drawing the free molecules together, and followed each saddle down on both sides. Isomers of one complex are taken to interconvert freely.", "structures": "The lowest few forms of each molecule and the lowest path's saddles were relaxed in ωB97X-D3(BJ), in def2-TZVP with def2-SVP on C and H. So were that path's intermediates, and the reactants' complex and the deepest one where the potential binds them by over 34 kJ/mol, in one whole spin. That functional also gave the harmonic vibrations (by finite differences), the dipoles, the Mayer bond orders and the Hirshfeld charges, whose free atoms are spherical, spin-restricted Hartree–Fock ones.", "energies": "Single points on those structures in def2-TZVPD, with no counterpoise correction. ωB97M-V is the main method, and each molecule has the spin that is lowest in it. Open shells are unrestricted, and so is a singlet saddle, pair's complex or molecule with a partly filled d shell, where ωB97X-D3(BJ) finds that lower. Those states were tested for stability only in that functional, from which the others start. The d⁰ molecules of Cr, Ru and Os were tested too, unless a doubt says otherwise, but are taken as open shells only where all four functionals prefer that by 8 kJ/mol or more, since exact exchange favours it. Other singlet molecules are restricted and untested. r²SCAN has no exact exchange, and usually puts barriers too low. Spin–orbit coupling is left out, but for the levels of free O, OH and halogen atoms, which are from separate first-order PBE0 runs in our DFT code.", "CCSD(T)": "On restricted Hartree–Fock orbitals with a frozen core, in def2-TZVPP, plus MP2's change on going to def2-QZVPP. It isn't extrapolated to a complete basis. Transition metals' outer s and p shells, and the d shells of Ga to Br and In to I, are correlated in these valence bases with no counterpoise correction, which overbinds their saddles and complexes (by up to 26 kJ/mol, or 39%, in a few tests in MP2).", "thermal_terms": "Ideal gases at 1 bar, of rigid rotors with unscaled harmonic vibrations, each in one conformer. The entropy of modes under about 100 cm⁻¹ is damped by Grimme's formula. All the methods share these terms.", "rates": "Transition-state theory from the free reactants over each saddle, with Eckart's tunnelling. That is in series with their meeting, as hard spheres 5 Å across, and with the products' parting, by detailed balance with such a meeting (or for a single product, with its falling apart at kT/h). They're forward rates, in the limit of high pressure, with any complex in a steady state. An error of 10 kJ/mol changes one eightfold at 300 °C. The shared entropies' error can be tenfold too, and isn't in the spread."}, "known_errors": ["Against measurements on small molecules, ωB97M-V missed three of our five marks. Its reaction enthalpies are off by 7 kJ/mol on average (8%) in 27 cases with no transition metal, which passed, and by 20 (24%) in 14 with one, which missed. Its 16 rates of abstraction are off threefold on average, which passed. Its 12 other rates are off twentyfold, and their changes between like cases by 106%, which missed. The worst are its only two of transition metals: Ti(NMe2)4 with NH3 is ten million times too slow, for no known reason, and Fe(CO)4 with H2, which changes spin, 20,000 times too fast. Its 20 activation energies are off by 7 kJ/mol (42%), which missed. In that order CCSD(T), which lacks that Ti case, is off by 6%, 16%, elevenfold, eightfold and 21%. Four more cases have no calculated rate. Nearly all the rates are of silanes and germanes, and none is of Mo, W, Ru, Rh or Ir, nor of an exchange between centres, a silylation, an addition to an oxo or a transfer of O.", "In 47 random cases with a rate, most of them small, a separate search from other random starts gave one over ten times higher in 1 (2%), by 300,000 times, and over ten times lower in 2.", "DFT refines only the potential's lowest saddle for a stage, unless that fails. "], "molecules": {"IrCl3": {"spin": "triplet", "other_spins_over_it_kJ_mol": {"singlet": {"ωB97M-V": 14.1, "PW6B95-D3(BJ)": 18.3, "PBE0-D3(BJ)": 24.4, "r²SCAN-D4": 32.8}}, "reacting_bonds": ["Ir–Cl 2.18 Å, order 1.14"], "charges_e": ["Ir +0.28"], "dipole_D": 1.08, "symmetry_number": 2}, "SiH(CH3)3": {"spin": "singlet", "reacting_bonds": ["Si–H 1.49 Å, order 0.94"], "charges_e": ["Si +0.36"], "dipole_D": 0.64, "symmetry_number": 3}, "IrHCl2": {"spin": "triplet", "other_spins_over_it_kJ_mol": {"singlet, as one determinant that mixes spins (⟨S²⟩ is 0.86 in ωB97M-V), so the pure spin's gap can be twice this": {"ωB97M-V": 21.3, "PBE0-D3(BJ)": 20.8, "r²SCAN-D4": 24.2}}, "reacting_bonds": ["Ir–H 1.54 Å, order 0.98"], "charges_e": ["Ir +0.21"], "dipole_D": 0.2, "symmetry_number": 2}, "SiCl(CH3)3": {"spin": "singlet", "reacting_bonds": ["Si–Cl 2.08 Å, order 1.09"], "charges_e": ["Si +0.39"], "dipole_D": 2.32, "symmetry_number": 3}}, "reaction_enthalpy_at_298_K_kJ_mol": {"ωB97M-V": -145.6, "PBE0-D3(BJ)": -136.4, "r²SCAN-D4": -132.1, "CCSD(T)": -135.6, "range": "13.5 kJ/mol, 10% of their mean size", "signs": "agree"}, "of_which_zero_point_kJ_mol": -2.0, "reaction_entropy_at_298_K_J_mol_K": -2.0, "ωB97M-V_reaction_free_energy_at_1_bar_kJ_mol": {"100 °C": -145.0, "200 °C": -145.1, "300 °C": -145.4, "400 °C": -145.6}, "paths": [{"whole_spin": "triplet", "tries": 128, "path": "The lowest found. A lower one may exist.", "stages": [{"no_barrier": "On the potential the free reactants can fall together into an intermediate with no barrier. ωB97X-D3(BJ) single points at 20 places on that approach, from -14 to -153 kJ/mol over those molecules in their lowest spins, show none over 4 kJ/mol, though one between two of them wouldn't show, and that functional and basis tend to bind more than ωB97M-V does."}, {"saddle_between": "an intermediate that of the reacting bonds has only the old Ir–Cl and the new Ir–H and the products' complex, by descents in DFT", "imaginary_mode_cm-1": "146i", "enthalpy_over_the_free_reactants_at_298_K_kJ_mol": {"ωB97M-V": -97.2, "PW6B95-D3(BJ)": -89.8, "PBE0-D3(BJ)": -99.3, "r²SCAN-D4": -97.4, "range": "9.5 kJ/mol, 10% of their mean size", "signs": "agree"}, "of_which_zero_point_kJ_mol": 4.2, "entropy_at_298_K_J_mol_K": -173.0, "parting": ["Ir–Cl 2.36 Å, order 0.57", "Si–H 2.74 Å, order 0.04"], "forming": ["Ir–H 1.54 Å, order 0.91", "Si–Cl 2.48 Å, order 0.54"], "other_bonds_between_the_two": ["Ir–Si 2.68 Å, order 0.42"], "charge_on_the_first_reactants_atoms_e": -0.23, "spin_on_them": 1.97, "structure_Å": "Ir 0.00 0.00 0.00; Cl -0.92 -0.61 -1.96; Cl 2.20 -0.76 -0.38; Cl 0.06 0.28 2.23; C 2.52 2.40 0.48; H 3.03 3.33 0.18; H 3.25 1.75 0.99; H 1.72 2.64 1.18; Si 1.87 1.61 -1.06; H -0.69 1.38 -0.08; C 0.58 2.67 -1.91; H 1.13 3.47 -2.43; H 0.01 2.10 -2.66; H -0.13 3.13 -1.21; C 3.15 1.28 -2.37; H 3.41 2.23 -2.86; H 2.75 0.60 -3.14; H 4.06 0.83 -1.96"}], "lowest_complexes_found": [{"what": "the products' complex", "enthalpy_over_the_free_reactants_at_298_K_kJ_mol": {"ωB97M-V": -182.8, "PW6B95-D3(BJ)": -162.4, "PBE0-D3(BJ)": -169.0, "r²SCAN-D4": -157.7, "range": "25.1 kJ/mol, 15% of their mean size", "signs": "agree"}, "entropy_at_298_K_J_mol_K": -160.0, "parting": ["Ir–Cl 2.60 Å, order 0.28", "Si–H 4.73 Å, order 0.00"], "forming": ["Ir–H 1.53 Å, order 0.96", "Si–Cl 2.13 Å, order 0.92"], "charge_on_the_first_reactants_atoms_e": -0.27, "spin_on_them": 1.99}, {"what": "an intermediate that of the reacting bonds has only the old Ir–Cl and the new Ir–H", "enthalpy_over_the_free_reactants_at_298_K_kJ_mol": {"ωB97M-V": -132.5, "PW6B95-D3(BJ)": -129.6, "PBE0-D3(BJ)": -142.4, "r²SCAN-D4": -145.7, "range": "16.1 kJ/mol, 12% of their mean size", "signs": "agree"}, "entropy_at_298_K_J_mol_K": -165.0, "parting": ["Ir–Cl 2.25 Å, order 0.93", "Si–H 2.08 Å, order 0.18"], "forming": ["Ir–H 1.57 Å, order 0.72", "Si–Cl 3.32 Å, order 0.07"], "other_bonds_between_the_two": ["Ir–Si 2.44 Å, order 0.72"], "charge_on_the_first_reactants_atoms_e": -0.21, "spin_on_them": 1.96}, {"what": "the reactants' complex", "enthalpy_over_the_free_reactants_at_298_K_kJ_mol": {"ωB97M-V": -126.6, "PBE0-D3(BJ)": -141.8, "r²SCAN-D4": -148.5, "range": "21.9 kJ/mol, 16% of their mean size", "signs": "agree"}, "entropy_at_298_K_J_mol_K": -166.7, "parting": ["Ir–Cl 2.22 Å, order 1.00", "Si–H 1.90 Å, order 0.30"], "forming": ["Ir–H 1.62 Å, order 0.60", "Si–Cl 3.18 Å, order 0.08"], "other_bonds_between_the_two": ["Ir–Si 2.50 Å, order 0.59"], "charge_on_the_first_reactants_atoms_e": -0.16, "spin_on_them": 2.01}]}], "rates": {"°C": [100, 200, 300, 400], "log10_rate_constant_cm3_per_molecule_and_s": {"ωB97M-V": [-9.5, -9.5, -9.5, -9.4], "PBE0-D3(BJ)": [-9.5, -9.5, -9.5, -9.4], "r²SCAN-D4": [-9.5, -9.5, -9.5, -9.4], "range": [0.0, 0.0, 0.0, 0.0]}, "ωB97M-V_log10_chance_per_collision": [0.0, 0.0, 0.0, 0.0], "ωB97M-V_limited_at_300_°C_by": "the reactants' meeting, so this is only a ceiling, and the need to line up can make the real rate far lower", "ωB97M-V_tunnelling_factor_at_the_highest_saddle": [1.0, 1.0, 1.0, 1.0]}, "doubts": ["An open 5d shell has strong spin–orbit coupling, which is left out, and can move these energies by tens of kJ/mol.", "Some of these results are doubtful; see the notes after them."], "notes_on_the_results": {"doubts": ["IrHCl2 didn't converge in PW6B95-D3(BJ).", "CCSD(T) is unsure for IrHCl2, whose T1 diagnostic is 0.083.", "A complex didn't converge in PW6B95-D3(BJ).", "Its highest saddle lies below the free reactants in electronic energy, where transition-state theory overstates the rate."]}, "run_times": ["search over shapes, conformers and spins, with the learned potential OrbMol-v2, 4 runs (4 to 14 atoms): 17 to 29 s each on 4 vCPUs (AMD EPYC, Intel Xeon).", "ωB97X-D3(BJ) relaxations and vibrations, and single points in four functionals, in PySCF, 2 runs (4 atoms): 635 to 2,136 s each on 16 vCPUs (AMD EPYC).", "ωB97X-D3(BJ) relaxations and vibrations, and single points in four functionals, in PySCF (14 atoms): 213 s on 4 vCPUs (AMD EPYC).", "ωB97X-D3(BJ) relaxations and vibrations, and single points in four functionals, in PySCF (14 atoms): 279 s on 8 vCPUs (Intel Xeon).", "search for a reaction's path, with the learned potential OrbMol-v2, 2 runs (18 atoms): 533 to 574 s each on 16 vCPUs (AMD EPYC).", "ωB97X-D3(BJ) single points along a path, in PySCF (18 atoms): 2,895 s on 8 vCPUs (AMD EPYC).", "ωB97X-D3(BJ) saddle search and vibrations, and single points in four functionals, in PySCF (18 atoms): 5,128 s on 8 vCPUs (AMD EPYC).", "ωB97X-D3(BJ) relaxation of a complex, its vibrations, and single points in four functionals, in PySCF, 3 runs (18 atoms): 3,057 to 6,898 s each on 8 vCPUs (AMD EPYC).", "CCSD(T) in a triple-zeta basis, and MP2 in that and a quadruple-zeta one, in PySCF, 3 runs (4 to 14 atoms): 525 to 628 s each on 8 vCPUs (AMD EPYC, Intel Xeon).", "CCSD(T) in a triple-zeta basis, and MP2 in that and a quadruple-zeta one, in PySCF (14 atoms): 504 s on 16 vCPUs (AMD EPYC)."]}